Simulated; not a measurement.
{"series": "Adsorption of C2H4 on H-ended Si", "what_changes": "the face", "about": "These values are gathered from the members' own records, and the series may have further members that aren't given here. A pair of members is compared in the methods that have both. The methods disagree on it if two put it in opposite orders, each by more than any stated margin, and it's otherwise too close to tell if one is within that margin. Signs are counted likewise. A percentage is null where the mean size is within the margin. Agreement between methods doesn't show that they're right.", "quantities": [{"quantity": "adsorption energy, in eV", "methods_and_checks": ["Plane-wave PAW DFT, with one adsorbate in a periodic slab's cell. A learned potential proposed the poses, r²SCAN+rVV10 relaxed the best, and the other functionals took its lowest structure, which they relaxed again on metals and left as it was elsewhere, so another form may be lower in them. Each value is for the lowest structure found in which the adsorbate stays whole, counted from the clean slab and the free adsorbate, and is negative for binding. A member that reacted in every start, or in effect in its lowest structure, is missing. Reactions weren't searched for and no barrier was calculated, so a member with no remark on a lower product may be only metastable too. Members can also differ in their cell, as each one's coverage shows, and unlike surfaces in their slab's thickness and in how fully they're ended."], "members": [{"member": "Si(100)-(2×1), with one H on each dimer atom", "note": "0.8 per nm²; no bond to the surface; the search also met a lower product of a reaction, at -1.66 eV in r²SCAN+rVV10; its class is unchecked against measurements", "r²SCAN+rVV10": -0.15, "rev-vdW-DF2": -0.16, "RPBE-D3": -0.17, "HSE06-D3": -0.21, "ωB97M-V": -0.19}, {"member": "Si(110), with one H on each top Si atom", "note": "0.8 per nm²; no bond to the surface; the search also met a lower product of a reaction, at -1.57 eV in r²SCAN+rVV10; its class is unchecked against measurements", "r²SCAN+rVV10": -0.16, "rev-vdW-DF2": -0.16, "RPBE-D3": -0.17, "HSE06-D3": -0.2, "ωB97M-V": -0.19}, {"member": "Si(111), with one H on each top Si atom", "note": "0.9 per nm²; no bond to the surface; the search also met a lower product of a reaction, at -1.61 eV in r²SCAN+rVV10; its class is unchecked against measurements", "r²SCAN+rVV10": -0.13, "rev-vdW-DF2": -0.14, "RPBE-D3": -0.15, "HSE06-D3": -0.19, "ωB97M-V": -0.17}], "agreement": {"margin": 0.05, "all methods": {"on_each_member's_sign": {"agree": 3, "disagree": 0}, "on_each_pair's_order": {"agree": 0, "disagree": 0, "too_close_to_tell": 3}}, "rev-vdW-DF2 against r²SCAN+rVV10": {"on_each_member's_sign": {"agree": 3, "disagree": 0}, "on_each_pair's_order": {"agree": 0, "disagree": 0, "too_close_to_tell": 3}, "mean_difference": -0.00667, "mean_absolute_difference_as_percent_of_the_mean_size": 4.5, "mean_absolute_difference_in_changes_between_members_as_percent_of_their_mean_size": null}, "RPBE-D3 against r²SCAN+rVV10": {"on_each_member's_sign": {"agree": 3, "disagree": 0}, "on_each_pair's_order": {"agree": 0, "disagree": 0, "too_close_to_tell": 3}, "mean_difference": -0.0167, "mean_absolute_difference_as_percent_of_the_mean_size": 11.4, "mean_absolute_difference_in_changes_between_members_as_percent_of_their_mean_size": null}, "HSE06-D3 against r²SCAN+rVV10": {"on_each_member's_sign": {"agree": 3, "disagree": 0}, "on_each_pair's_order": {"agree": 0, "disagree": 0, "too_close_to_tell": 3}, "mean_difference": -0.0533, "mean_absolute_difference_as_percent_of_the_mean_size": 36.4, "mean_absolute_difference_in_changes_between_members_as_percent_of_their_mean_size": null}, "ωB97M-V against r²SCAN+rVV10": {"on_each_member's_sign": {"agree": 3, "disagree": 0}, "on_each_pair's_order": {"agree": 0, "disagree": 0, "too_close_to_tell": 3}, "mean_difference": -0.0367, "mean_absolute_difference_as_percent_of_the_mean_size": 25.0, "mean_absolute_difference_in_changes_between_members_as_percent_of_their_mean_size": null}}}]}